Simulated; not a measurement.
{"material": "Fm-3m PbS(100) on P6₃mc InN(11-20)", "family": "junctions of semiconductors and insulators", "design": {"substrate": "InN", "film": "PbS", "fit": 1}, "method": "One abrupt interface between two stoichiometric slabs in vacuum, at 0 K, with the film strained to the substrate. Indices are on the axes of each space group's standard setting. Each crystal was relaxed beforehand in r²SCAN+rVV10 in VASP. The learned potential PET-MAD ranked its faces and endings, and with D3 chose the arrangement, and but for magnetic metals and some other magnets set the film's thinning and inner displacements and each slab's far face, which DFT holds as they are. r²SCAN+rVV10 in our DFT code (PAW, 480 eV, dipole correction) relaxed up to 6 Å on each side of the interface, and the same atoms of each slab alone, for up to three pairs of endings. The values are those of the pair with the highest work of separation less the cost of its two cuts, which is the potential's less what the bare slabs gain in DFT. Band edges are those of the unstrained bulk crystals in HSE06, plus any spin–orbit shift, lined up by the atoms' potentials in each slab's middle, and followed to the interface along any field there. The spin–orbit shifts of InN and PbS are HSE06's own, on that build. They're how far the whole zone's edges move, against the mean potential, when the coupling is turned on.", "check_against_measurements": {"summary": "The valence offsets were compared with published measurements on 103 pairs, whatever face was measured, and the conduction offsets on 40, many of them derived from measured gaps. They were 0.91 and 0.93 eV off (root mean square). Half of the valence offsets were within 0.38 eV, but 19 missed by over 1 eV, and the worst by 3.9 eV. Sorted afterwards, those with a face that is said to be made neutral by a partly filled plane, or with a warning of a field, did no better than predicting no change, and those with a gap of over 6 eV were about 1.2 eV off. The work and the dipole are unchecked. About a fifth of the library was added after this comparison: most of its magnets, ordered alloys and semimetals, every crystal of over 24 atoms, and those with Pr, Nd or a noble gas.", "properties": {"valence offset": {"bar": "missed, with a mean error in a change of 0.92 eV, against a bar of 0.35 and 1.76 for predicting no change", "least_change_taken_as_resolved": "0.95 eV"}, "conduction offset": {"bar": "missed, with a mean error in a change of 0.70 eV, against a bar of 0.35 and 1.42 for predicting no change", "least_change_taken_as_resolved": "0.95 eV"}}}, "known_limit": "Our DFT code often warns that a k-mesh, which is shifted off Γ, lacks the crystal's symmetry. For 107 bulk crystals with that warning, the HSE06 gaps were within 0.1 eV of VASP's. Its effect on the slabs is untested.", "warnings": ["Nothing tests how far the two crystals would react in time, or whether this interface could be grown. Other faces, endings or oxygen contents can give very different values."], "caution": "Some of these results are doubtful; see the notes after them.", "substrate": {"formula": "InN", "space_group": "P6_3mc", "lattice_lengths_A": [3.54, 3.54, 5.723], "face": "(11-20)", "cells_in_the_ending": 1, "outer_planes_before_relaxing": "In₂N₂, In₂N₂ at 1.8 Å", "on_the_relaxed_bare_face": "each element's outermost atom lies at a depth of 0.0 Å for N and 0.2 Å for In", "hse06_gap_eV": 0.68, "r2scan_rvv10_gap_without_spin_orbit_coupling_eV": 0.04, "spin_orbit_coupling_included": true, "bare_ionisation_energy_eV": 5.95, "bare_electron_affinity_eV": 5.27}, "film": {"formula": "PbS", "space_group": "Fm-3m", "lattice_lengths_A": [5.944, 5.944, 5.944], "face": "(100)", "cells_in_the_ending": 1, "outer_planes_before_relaxing": "PbS, PbS at 3.0 Å", "on_the_relaxed_bare_face": "each element's outermost atom lies at a depth of 0.0 Å for Pb and 0.0 Å for S", "note": "The lattice lengths are the unstrained crystal's, and the bare levels the strained film's.", "hse06_gap_eV": 0.3, "r2scan_rvv10_gap_without_spin_orbit_coupling_eV": 0.59, "spin_orbit_coupling_included": true, "bare_ionisation_energy_eV": 4.41, "bare_electron_affinity_eV": 4.11}, "fit": "2 cells of PbS(100) on 1 of InN(11-20), with [010] along [0001], in 35.1 Å² and 84 atoms; the film is strained by +3.2% and −3.7% in the plane and +0.3% along its normal", "values": {"valence_offset_eV": 1.37, "conduction_offset_eV": 0.99, "work_of_separation_J_per_m2": 1.64, "shortest_distance_across_A": 2.38, "interface_dipole_eV": -0.18, "alignment": "a broken gap (type III), with the lower conduction edge in InN and the higher valence edge in PbS"}, "standard_errors": {"valence_offset_eV": 0.2, "conduction_offset_eV": 0.2, "interface_dipole_eV": 0.2}, "definitions": {"valence_offset_eV": "The film's valence edge less the substrate's.", "conduction_offset_eV": "The film's conduction edge less the substrate's.", "work_of_separation_J_per_m2": "The energy to part the interface into two relaxed slabs, with the film still strained.", "shortest_distance_across_A": "The shortest distance between an atom of the substrate and one of the film.", "interface_dipole_eV": "How far joining raises the film's levels against the substrate's, from where a common vacuum level puts them.", "standard_errors": "Rough allowances for tied endings, a field in a slab, charge in r²SCAN's bands or a semimetal's gap on the k-mesh. They aren't statistical, and leave out the method's own error."}, "search": ["the learned potential PET-MAD, with D3's dispersion, relaxed 32 placings, and has a work of separation of 1.63 J/m² for this one", "InN ends, before relaxing and in one cell of its face, in In₂N₂, In₂N₂ at 1.8 Å", "PbS ends, before relaxing and in one cell of its face, in PbS, PbS at 3.0 Å"], "other_endings": [], "bonding": "shortest distance across 2.38 Å (Pb–N, the film's atom first); contacts within 1.17 times their covalent radii and 0.7 Å of both atoms' shortest: Pb–N 5.7 per nm² at 2.38–2.39 Å, S–In 5.7 per nm² at 2.53 Å", "structure": {"cell_A": [[5.723, 0.0, 0.0], [0.0, 6.132, 0.0], [0.0, 0.0, 57.6]], "symbols": "In In N N In In N N In In N N In In N N In In N N In In N N In In N N In In N N In In N N In In N N In In N N In In N N In In N N Pb S Pb S Pb S Pb S Pb S Pb S Pb S Pb S Pb S Pb S Pb S Pb S Pb S Pb S Pb S Pb S", "substrate_atoms": 52, "positions_from_the_learned_potential_A": [[5.6, 3.88, 6.77], [2.74, 2.25, 6.77], [3.57, 4.13, 6.52], [0.71, 2.0, 6.52], [0.01, 0.99, 8.27], [2.87, 5.14, 8.28], [3.57, 1.03, 8.32], [0.71, 5.1, 8.32], [0.0, 4.08, 10.11], [2.87, 2.05, 10.11], [3.56, 4.1, 10.08], [0.7, 2.03, 10.07], [0.01, 1.02, 11.85], [2.87, 5.11, 11.85], [3.57, 1.02, 11.85], [0.7, 5.11, 11.85], [0.01, 4.09, 13.62], [2.87, 2.04, 13.62], [3.57, 4.09, 13.62], [0.7, 2.04, 13.62], [0.01, 1.02, 15.39], [2.87, 5.11, 15.39], [3.57, 1.02, 15.39], [0.7, 5.11, 15.39], [0.01, 4.09, 17.16], [2.87, 2.04, 17.16], [3.57, 4.09, 17.16], [0.7, 2.04, 17.16], [0.01, 1.02, 18.94], [2.87, 5.11, 18.94], [3.57, 1.02, 18.94], [0.7, 5.11, 18.94], [0.01, 4.09, 20.71], [2.87, 2.04, 20.71], [3.57, 4.09, 20.71], [0.7, 2.04, 20.71], [0.01, 1.02, 22.48], [2.87, 5.11, 22.48], [3.57, 1.02, 22.48], [0.7, 5.11, 22.48], [0.0, 4.08, 24.22], [2.86, 2.05, 24.22], [3.56, 4.09, 24.26], [0.7, 2.04, 24.26], [5.72, 1.02, 26.02], [2.86, 5.12, 26.02], [3.56, 1.02, 26.0], [0.7, 5.12, 26.0], [5.69, 4.04, 27.66], [2.83, 2.09, 27.66], [3.55, 4.11, 27.78], [0.69, 2.03, 27.78], [0.32, 4.39, 51.08], [0.32, 1.07, 51.02], [0.32, 1.2, 48.23], [0.33, 4.24, 48.29], [0.32, 4.28, 45.14], [0.32, 1.21, 45.14], [0.32, 1.21, 42.16], [0.32, 4.28, 42.16], [0.32, 4.28, 39.18], [0.32, 1.21, 39.18], [0.32, 1.21, 36.19], [0.32, 4.28, 36.19], [0.33, 4.4, 33.25], [0.32, 1.06, 33.36], [0.41, 1.54, 30.07], [0.47, 4.87, 30.02], [3.18, 1.32, 51.08], [3.18, 4.13, 51.02], [3.18, 4.27, 48.23], [3.19, 1.17, 48.29], [3.18, 1.21, 45.14], [3.18, 4.28, 45.14], [3.18, 4.28, 42.16], [3.18, 1.21, 42.16], [3.18, 1.21, 39.18], [3.18, 4.28, 39.18], [3.18, 4.28, 36.19], [3.18, 1.21, 36.19], [3.19, 1.33, 33.27], [3.18, 4.16, 33.36], [3.27, 4.62, 30.05], [3.33, 1.32, 30.04]], "relaxed_positions_A": [[5.6, 3.88, 6.77], [2.74, 2.25, 6.77], [3.57, 4.13, 6.52], [0.71, 2.0, 6.52], [0.01, 0.99, 8.27], [2.87, 5.14, 8.28], [3.57, 1.03, 8.32], [0.71, 5.1, 8.32], [0.0, 4.08, 10.11], [2.87, 2.05, 10.11], [3.56, 4.1, 10.08], [0.7, 2.03, 10.07], [0.01, 1.02, 11.85], [2.87, 5.11, 11.85], [3.57, 1.02, 11.85], [0.7, 5.11, 11.85], [0.01, 4.09, 13.62], [2.87, 2.04, 13.62], [3.57, 4.09, 13.62], [0.7, 2.04, 13.62], [0.01, 1.02, 15.39], [2.87, 5.11, 15.39], [3.57, 1.02, 15.39], [0.7, 5.11, 15.39], [0.01, 4.09, 17.16], [2.87, 2.04, 17.16], [3.57, 4.09, 17.16], [0.7, 2.04, 17.16], [0.01, 1.02, 18.94], [2.87, 5.11, 18.94], [3.57, 1.02, 18.94], [0.7, 5.11, 18.94], [0.01, 4.09, 20.71], [2.87, 2.04, 20.71], [3.57, 4.09, 20.71], [0.7, 2.04, 20.71], [0.01, 1.02, 22.48], [2.87, 5.11, 22.48], [3.57, 1.02, 22.48], [0.7, 5.11, 22.48], [0.0, 4.08, 24.23], [2.86, 2.05, 24.23], [3.56, 4.09, 24.25], [0.7, 2.04, 24.25], [5.72, 1.02, 26.03], [2.86, 5.12, 26.03], [3.56, 1.02, 25.99], [0.7, 5.12, 25.99], [5.7, 4.05, 27.68], [2.84, 2.09, 27.68], [3.56, 4.1, 27.77], [0.69, 2.03, 27.78], [0.34, 4.38, 51.1], [0.34, 1.05, 51.03], [0.34, 1.19, 48.25], [0.35, 4.22, 48.31], [0.34, 4.26, 45.16], [0.34, 1.2, 45.16], [0.34, 1.2, 42.18], [0.34, 4.26, 42.18], [0.34, 4.26, 39.19], [0.34, 1.2, 39.19], [0.34, 1.2, 36.21], [0.34, 4.26, 36.21], [0.34, 4.38, 33.31], [0.34, 1.05, 33.35], [0.42, 1.55, 30.1], [0.5, 4.87, 30.01], [3.2, 1.31, 51.1], [3.2, 4.12, 51.03], [3.2, 4.25, 48.25], [3.21, 1.16, 48.31], [3.2, 1.2, 45.16], [3.2, 4.26, 45.16], [3.2, 4.26, 42.18], [3.2, 1.2, 42.18], [3.2, 1.2, 39.19], [3.2, 4.26, 39.19], [3.2, 4.26, 36.21], [3.2, 1.2, 36.21], [3.2, 1.32, 33.31], [3.2, 4.14, 33.34], [3.29, 4.61, 30.09], [3.36, 1.33, 30.04]], "largest_force_eV_per_A": 0.049}, "notes_on_the_results": {"warnings": ["r²SCAN all but closes InN's gap, so its edges are less sure.", "Spin–orbit coupling may close or invert PbS's gap, so its edges may be out by a few tenths of an eV.", "In r²SCAN's narrower gaps the two crystals' bands overlap, so charge that passes between them may make the offsets too small.", "The comparison with measurements had no search of the whole zone, and took every spin–orbit shift from r²SCAN, so it doesn't test how the edges of InN and PbS are found here."]}, "run_times": ["structure search with the learned potential PET-MAD and D3 (84 atoms): 125 s on 16 vCPUs (AMD EPYC).", "r²SCAN+rVV10 potentials and edges of a bulk crystal in our DFT code, 2 runs (2 to 4 atoms): 4 to 5 s each on 16 vCPUs (AMD EPYC).", "HSE06 band edges of a bulk crystal in our DFT code, 2 runs (2 to 4 atoms): 6 to 8 s each on 16 vCPUs (AMD EPYC).", "r²SCAN+rVV10 relaxation of a slab in our DFT code, 3 runs (32 to 84 atoms): 44 to 255 s each on 16 vCPUs (AMD EPYC).", "r²SCAN+rVV10 single point of a slab in our DFT code, 3 runs (32 to 84 atoms): 20 to 78 s each on 16 vCPUs (AMD EPYC).", "HSE06 band edges of InN, at listed points and over the zone, in our DFT code (4 atoms): 10 s on 16 vCPUs (AMD EPYC).", "HSE06 band edges of InN over the zone, without and with spin–orbit coupling, each started from r²SCAN, in our DFT code (4 atoms): 100 s on 16 vCPUs (Intel Xeon).", "HSE06 band edges of PbS, at listed points and over the zone, in our DFT code (2 atoms): 9 s on 16 vCPUs (AMD EPYC).", "HSE06 band edges of PbS over the zone, without and with spin–orbit coupling, each started from r²SCAN, in our DFT code (2 atoms): 54 s on 16 vCPUs (Intel Xeon)."]}